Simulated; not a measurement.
{"material": "Ibam SiSe₂(100) on Cmc2₁ Mg₂PN₃(100)", "family": "junctions of semiconductors and insulators", "design": {"substrate": "Mg2PN3", "film": "SiSe2", "fit": 1}, "method": "One abrupt interface between two stoichiometric slabs in vacuum, at 0 K, with the film strained to the substrate. Indices are on the axes of each space group's standard setting. Each crystal was relaxed beforehand in r²SCAN+rVV10 in VASP. The learned potential PET-MAD ranked its faces and endings, and with D3 chose the arrangement, and but for magnetic metals and some other magnets set the film's thinning and inner displacements and each slab's far face, which DFT holds as they are. r²SCAN+rVV10 in our DFT code (PAW, 480 eV, dipole correction) relaxed up to 6 Å on each side of the interface, and the same atoms of each slab alone, for up to three pairs of endings. The values are those of the pair with the highest work of separation less the cost of its two cuts, which is the potential's less what the bare slabs gain in DFT. Band edges are those of the unstrained bulk crystals in HSE06, plus any spin–orbit shift from r²SCAN in VASP, lined up by the atoms' potentials in each slab's middle, and followed to the interface along any field there.", "check_against_measurements": {"summary": "The valence offsets were compared with published measurements on 103 pairs, whatever face was measured, and the conduction offsets on 40, many of them derived from measured gaps. They were 0.91 and 0.93 eV off (root mean square). Half of the valence offsets were within 0.38 eV, but 19 missed by over 1 eV, and the worst by 3.9 eV. Sorted afterwards, those with a face that is said to be made neutral by a partly filled plane, or with a warning of a field, did no better than predicting no change, and those with a gap of over 6 eV were about 1.2 eV off. The work and the dipole are unchecked. About a fifth of the library was added after this comparison: most of its magnets, ordered alloys and semimetals, every crystal of over 24 atoms, and those with Pr, Nd or a noble gas.", "properties": {"valence offset": {"bar": "missed, with a mean error in a change of 0.92 eV, against a bar of 0.35 and 1.76 for predicting no change", "least_change_taken_as_resolved": "0.95 eV"}, "conduction offset": {"bar": "missed, with a mean error in a change of 0.70 eV, against a bar of 0.35 and 1.42 for predicting no change", "least_change_taken_as_resolved": "0.95 eV"}}}, "known_limit": "Our DFT code often warns that a k-mesh, which is shifted off Γ, lacks the crystal's symmetry. For 107 bulk crystals with that warning, the HSE06 gaps were within 0.1 eV of VASP's. Its effect on the slabs is untested.", "warnings": ["Nothing tests how far the two crystals would react in time, or whether this interface could be grown. Other faces, endings or oxygen contents can give very different values."], "caution": "Some of these results are doubtful; see the notes after them.", "substrate": {"formula": "Mg2PN3", "space_group": "Cmc2_1", "lattice_lengths_A": [9.699, 5.637, 4.687], "face": "(100)", "cells_in_the_ending": 1, "outer_planes_before_relaxing": "Mg₂N₂, P₂N₂ at 1.6 Å, Mg₂N₂ at 3.1 Å", "on_the_relaxed_bare_face": "each element's outermost atom lies at a depth of 0.0 Å for Mg, 0.1 Å for N and 1.5 Å for P", "hse06_gap_eV": 5.15, "r2scan_rvv10_gap_without_spin_orbit_coupling_eV": 4.32, "spin_orbit_coupling_included": false, "bare_ionisation_energy_eV": 4.44, "bare_electron_affinity_eV": -0.7}, "film": {"formula": "SiSe2", "space_group": "Ibam", "lattice_lengths_A": [6.008, 9.642, 5.851], "face": "(100)", "cells_in_the_ending": 1, "outer_planes_before_relaxing": "Se₂, Si₂ at 1.3 Å, Se₂ at 2.6 Å", "on_the_relaxed_bare_face": "each element's outermost atom lies at a depth of 0.0 Å for Se and 1.3 Å for Si", "note": "The lattice lengths are the unstrained crystal's, and the bare levels the strained film's.", "hse06_gap_eV": 2.66, "r2scan_rvv10_gap_without_spin_orbit_coupling_eV": 2.04, "spin_orbit_coupling_included": true, "bare_ionisation_energy_eV": 6.13, "bare_electron_affinity_eV": 3.47}, "fit": "1 cell of SiSe₂(100) on 2 of Mg₂PN₃(100), with [001] along [010], in 52.8 Å² and 132 atoms; the film is strained by −2.8% and −3.7% in the plane and +2.6% along its normal", "values": {"valence_offset_eV": -1.82, "conduction_offset_eV": -4.31, "work_of_separation_J_per_m2": 0.27, "shortest_distance_across_A": 2.77, "interface_dipole_eV": -0.14, "alignment": "staggered (type II), with the lower conduction edge in SiSe₂ and the higher valence edge in Mg₂PN₃"}, "standard_errors": {"valence_offset_eV": 0.2, "conduction_offset_eV": 0.2, "interface_dipole_eV": 0.2}, "definitions": {"valence_offset_eV": "The film's valence edge less the substrate's.", "conduction_offset_eV": "The film's conduction edge less the substrate's.", "work_of_separation_J_per_m2": "The energy to part the interface into two relaxed slabs, with the film still strained.", "shortest_distance_across_A": "The shortest distance between an atom of the substrate and one of the film.", "interface_dipole_eV": "How far joining raises the film's levels against the substrate's, from where a common vacuum level puts them.", "standard_errors": "Rough allowances for tied endings, a field in a slab, charge in r²SCAN's bands or a semimetal's gap on the k-mesh. They aren't statistical, and leave out the method's own error."}, "search": ["the learned potential PET-MAD, with D3's dispersion, relaxed 32 placings, and has a work of separation of 0.44 J/m² for this one", "Mg₂PN₃ ends, before relaxing and in one cell of its face, in Mg₂N₂, P₂N₂ at 1.6 Å, Mg₂N₂ at 3.1 Å", "SiSe₂ ends, before relaxing and in one cell of its face, in Se₂, Si₂ at 1.3 Å, Se₂ at 2.6 Å"], "other_endings": [], "bonding": "shortest distance across 2.77 Å (Se–Mg, the film's atom first); contacts within 1.17 times their covalent radii and 0.7 Å of both atoms' shortest: Se–Mg 3.8 per nm² at 2.77–2.79 Å", "structure": {"cell_A": [[0.0, 5.637, 0.0], [-9.373, 0.0, 0.0], [0.0, 0.0, 51.84]], "symbols": "Mg Mg N N P P N N N N Mg Mg Mg Mg N N P P N N N N Mg Mg Mg Mg N N P P N N N N Mg Mg Mg Mg N N P P N N N N Mg Mg Mg Mg N N P P N N N N Mg Mg Mg Mg N N P P N N N N Mg Mg Mg Mg N N P P N N N N Mg Mg Mg Mg N N P P N N N N Mg Mg Se Se Si Si Se Se Se Se Si Si Se Se Se Se Si Si Se Se Se Se Si Si Se Se Se Se Si Si Se Se Se Se Si Si Se Se", "substrate_atoms": 96, "positions_from_the_learned_potential_A": [[-2.31, 1.9, 6.75], [-9.34, 3.74, 6.75], [-0.22, 1.73, 6.85], [-2.56, 3.91, 6.85], [-2.24, 4.71, 8.22], [-4.58, 0.93, 8.22], [-0.57, 5.02, 8.24], [-2.92, 0.61, 8.24], [-2.58, 3.92, 9.61], [-0.23, 1.71, 9.61], [-0.01, 3.76, 9.83], [-2.35, 1.88, 9.84], [-2.35, 4.7, 11.51], [-0.01, 0.94, 11.51], [-0.24, 4.53, 11.73], [-2.58, 1.11, 11.73], [-2.24, 1.91, 13.09], [-4.59, 3.73, 13.09], [-0.58, 2.2, 13.09], [-2.92, 3.44, 13.09], [-2.58, 1.11, 14.46], [-0.24, 4.53, 14.46], [-0.01, 0.94, 14.68], [-2.35, 4.7, 14.68], [-2.35, 1.88, 16.36], [-0.01, 3.75, 16.36], [-0.24, 1.71, 16.58], [-2.58, 3.93, 16.58], [-2.24, 4.72, 17.94], [-4.59, 0.91, 17.94], [-0.58, 5.02, 17.94], [-2.92, 0.62, 17.94], [-2.58, 3.93, 19.31], [-0.24, 1.71, 19.31], [-9.37, 3.75, 19.54], [-2.34, 1.88, 19.54], [-2.32, 4.69, 21.2], [-0.07, 0.94, 21.25], [-0.21, 4.5, 21.42], [-2.52, 1.1, 21.43], [-2.27, 1.89, 22.85], [-4.59, 3.76, 22.79], [-0.59, 2.19, 22.88], [-2.93, 3.44, 22.73], [-2.71, 1.12, 24.18], [-0.31, 4.6, 24.16], [-9.24, 0.94, 24.37], [-2.42, 4.75, 24.28], [-6.99, 1.9, 6.75], [-4.65, 3.74, 6.75], [-4.9, 1.73, 6.85], [-7.24, 3.91, 6.85], [-6.93, 4.71, 8.22], [-9.27, 0.93, 8.22], [-5.26, 5.02, 8.24], [-7.6, 0.61, 8.24], [-7.26, 3.92, 9.61], [-4.92, 1.71, 9.61], [-4.7, 3.76, 9.83], [-7.04, 1.88, 9.84], [-7.04, 4.7, 11.51], [-4.69, 0.94, 11.51], [-4.92, 4.53, 11.73], [-7.27, 1.11, 11.73], [-6.93, 1.91, 13.09], [-9.27, 3.73, 13.09], [-5.27, 2.2, 13.09], [-7.61, 3.44, 13.09], [-7.27, 1.11, 14.46], [-4.92, 4.53, 14.46], [-4.69, 0.94, 14.68], [-7.04, 4.7, 14.68], [-7.04, 1.88, 16.36], [-4.69, 3.75, 16.36], [-4.92, 1.71, 16.58], [-7.27, 3.93, 16.58], [-6.93, 4.72, 17.94], [-9.27, 0.91, 17.94], [-5.27, 5.02, 17.94], [-7.61, 0.62, 17.94], [-7.27, 3.93, 19.31], [-4.92, 1.71, 19.31], [-4.71, 3.76, 19.55], [-7.05, 1.87, 19.56], [-7.09, 4.7, 21.24], [-4.65, 0.94, 21.2], [-4.95, 4.57, 21.43], [-7.33, 1.12, 21.43], [-6.93, 1.89, 22.8], [-9.3, 3.75, 22.85], [-5.27, 2.22, 22.72], [-7.63, 3.43, 22.86], [-7.14, 1.06, 24.17], [-4.87, 4.52, 24.18], [-4.78, 0.94, 24.28], [-6.96, 4.65, 24.38], [-4.97, 1.37, 45.09], [-2.5, 4.19, 45.08], [-3.74, 5.59, 43.81], [-3.74, 2.78, 43.81], [-2.52, 1.37, 42.52], [-4.98, 4.18, 42.53], [-0.25, 4.18, 41.94], [-7.22, 1.37, 41.94], [-8.42, 2.77, 40.62], [-8.42, 5.59, 40.64], [-7.23, 4.19, 39.32], [-0.25, 1.35, 39.32], [-4.92, 1.35, 38.88], [-2.55, 4.19, 38.88], [-3.74, 5.59, 37.55], [-3.74, 2.77, 37.57], [-2.55, 1.37, 36.24], [-4.93, 4.17, 36.24], [-0.24, 4.17, 35.8], [-7.23, 1.37, 35.8], [-8.42, 2.77, 34.47], [-8.42, 5.59, 34.49], [-7.23, 4.19, 33.16], [-0.25, 1.35, 33.16], [-4.92, 1.35, 32.72], [-2.55, 4.19, 32.72], [-3.74, 5.59, 31.41], [-3.74, 2.77, 31.42], [-2.55, 1.37, 30.08], [-4.93, 4.17, 30.09], [-0.36, 4.17, 29.43], [-7.22, 1.36, 29.48], [-8.46, 2.76, 28.21], [-8.45, 5.59, 28.22], [-7.07, 4.17, 27.06], [-0.42, 1.35, 26.99]], "relaxed_positions_A": [[-2.31, 1.9, 6.75], [-9.34, 3.74, 6.75], [-0.22, 1.73, 6.85], [-2.56, 3.91, 6.85], [-2.24, 4.71, 8.22], [-4.58, 0.93, 8.22], [-0.57, 5.02, 8.24], [-2.92, 0.61, 8.24], [-2.58, 3.92, 9.61], [-0.23, 1.71, 9.61], [-0.01, 3.76, 9.83], [-2.35, 1.88, 9.84], [-2.35, 4.7, 11.51], [-0.01, 0.94, 11.51], [-0.24, 4.53, 11.73], [-2.58, 1.11, 11.73], [-2.24, 1.91, 13.09], [-4.59, 3.73, 13.09], [-0.58, 2.2, 13.09], [-2.92, 3.44, 13.09], [-2.58, 1.11, 14.46], [-0.24, 4.53, 14.46], [-0.01, 0.94, 14.68], [-2.35, 4.7, 14.68], [-2.35, 1.88, 16.36], [-0.01, 3.75, 16.36], [-0.24, 1.71, 16.58], [-2.58, 3.93, 16.58], [-2.24, 4.72, 17.94], [-4.59, 0.91, 17.94], [-0.58, 5.02, 17.94], [-2.92, 0.62, 17.94], [-2.58, 3.93, 19.31], [-0.24, 1.71, 19.31], [-9.38, 3.75, 19.53], [-2.35, 1.88, 19.53], [-2.32, 4.69, 21.2], [-0.06, 0.95, 21.23], [-0.21, 4.5, 21.45], [-2.53, 1.1, 21.44], [-2.26, 1.89, 22.85], [-4.57, 3.75, 22.8], [-0.58, 2.19, 22.87], [-2.92, 3.44, 22.75], [-2.67, 1.12, 24.2], [-0.29, 4.57, 24.19], [-9.23, 0.91, 24.32], [-2.39, 4.75, 24.28], [-6.99, 1.9, 6.75], [-4.65, 3.74, 6.75], [-4.9, 1.73, 6.85], [-7.24, 3.91, 6.85], [-6.93, 4.71, 8.22], [-9.27, 0.93, 8.22], [-5.26, 5.02, 8.24], [-7.6, 0.61, 8.24], [-7.26, 3.92, 9.61], [-4.92, 1.71, 9.61], [-4.7, 3.76, 9.83], [-7.04, 1.88, 9.84], [-7.04, 4.7, 11.51], [-4.69, 0.94, 11.51], [-4.92, 4.53, 11.73], [-7.27, 1.11, 11.73], [-6.93, 1.91, 13.09], [-9.27, 3.73, 13.09], [-5.27, 2.2, 13.09], [-7.61, 3.44, 13.09], [-7.27, 1.11, 14.46], [-4.92, 4.53, 14.46], [-4.69, 0.94, 14.68], [-7.04, 4.7, 14.68], [-7.04, 1.88, 16.36], [-4.69, 3.75, 16.36], [-4.92, 1.71, 16.58], [-7.27, 3.93, 16.58], [-6.93, 4.72, 17.94], [-9.27, 0.91, 17.94], [-5.27, 5.02, 17.94], [-7.61, 0.62, 17.94], [-7.27, 3.93, 19.31], [-4.92, 1.71, 19.31], [-4.71, 3.76, 19.54], [-7.05, 1.88, 19.54], [-7.08, 4.7, 21.22], [-4.65, 0.94, 21.2], [-4.95, 4.55, 21.44], [-7.32, 1.12, 21.45], [-6.92, 1.9, 22.81], [-9.29, 3.74, 22.86], [-5.26, 2.21, 22.74], [-7.62, 3.43, 22.86], [-7.14, 1.06, 24.19], [-4.85, 4.51, 24.2], [-4.74, 0.93, 24.28], [-6.93, 4.67, 24.32], [-4.98, 1.37, 45.09], [-2.52, 4.19, 45.07], [-3.76, 5.6, 43.8], [-3.76, 2.78, 43.8], [-2.54, 1.37, 42.51], [-4.99, 4.19, 42.52], [-0.26, 4.18, 41.93], [-7.23, 1.37, 41.93], [-8.44, 2.78, 40.62], [-8.43, 5.6, 40.64], [-7.24, 4.19, 39.31], [-0.26, 1.36, 39.32], [-4.94, 1.36, 38.88], [-2.56, 4.2, 38.87], [-3.75, 5.59, 37.54], [-3.75, 2.77, 37.56], [-2.56, 1.38, 36.23], [-4.94, 4.18, 36.24], [-0.25, 4.17, 35.8], [-7.25, 1.38, 35.79], [-8.44, 2.78, 34.46], [-8.44, 5.59, 34.48], [-7.24, 4.19, 33.15], [-0.26, 1.36, 33.16], [-4.94, 1.36, 32.71], [-2.56, 4.2, 32.71], [-3.75, 5.59, 31.39], [-3.75, 2.78, 31.4], [-2.56, 1.37, 30.08], [-4.95, 4.18, 30.09], [-0.36, 4.19, 29.46], [-7.26, 1.39, 29.51], [-8.47, 2.79, 28.2], [-8.47, 5.61, 28.22], [-7.08, 4.2, 27.07], [-0.43, 1.38, 26.99]], "largest_force_eV_per_A": 0.015}, "notes_on_the_results": {"warnings": ["In r²SCAN's narrower gaps the two crystals' bands overlap, so charge that passes between them may make the offsets too small."]}, "run_times": ["structure search with the learned potential PET-MAD and D3 (132 atoms): 246 s on 16 vCPUs (AMD EPYC).", "r²SCAN+rVV10 potentials and edges of a bulk crystal in our DFT code, 2 runs (6 to 12 atoms): 6 to 14 s each on 16 vCPUs (AMD EPYC, Intel Xeon).", "HSE06 band edges of a bulk crystal in our DFT code, 2 runs (6 to 12 atoms): 11 to 14 s each on 16 vCPUs (AMD EPYC).", "r²SCAN+rVV10 relaxation of a slab in our DFT code, 3 runs (36 to 132 atoms): 20 to 323 s each on 16 vCPUs (AMD EPYC).", "r²SCAN+rVV10 single point of a slab in our DFT code, 3 runs (36 to 132 atoms): 24 to 186 s each on 16 vCPUs (Intel Xeon)."]}